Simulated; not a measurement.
{"material": "P-6m2 NbN(10-10) on F-43m GaP(110)", "family": "metals on semiconductors and insulators", "design": {"substrate": "GaP", "film": "NbN P-6m2", "fit": 1}, "method": "One abrupt interface between two stoichiometric slabs in vacuum, at 0 K, with the film strained to the substrate. Indices are on the axes of each space group's standard setting. Each crystal was relaxed beforehand in r²SCAN+rVV10 in VASP. The learned potential PET-MAD ranked its faces and endings, and with D3 chose the arrangement, and but for magnetic metals and some other magnets set the film's thinning and inner displacements and each slab's far face, which DFT holds as they are. r²SCAN+rVV10 in our DFT code (PAW, 480 eV, dipole correction) relaxed up to 6 Å on each side of the interface, and the same atoms of each slab alone, for up to three pairs of endings. The values are those of the pair with the highest work of separation less the cost of its two cuts, which is the potential's less what the bare slabs gain in DFT. Band edges are those of the unstrained bulk crystals in HSE06, plus any spin–orbit shift from r²SCAN in VASP, lined up by the atoms' potentials in each slab's middle, and followed to the interface along any field there.", "check_against_measurements": {"summary": "The barriers were compared with published measurements on 249 pairs, whatever face was measured and with a pair's two barriers related by its measured gap, and were 0.45 eV off for electrons and 0.53 for holes (root mean square), with the largest misses on wide gaps. Their differences between two substrates under one metal beat predicting none, though for electrons only narrowly without the gaps of over 5 eV, but those between two metals on one substrate didn't: they were 0.44 eV off against 0.38, though 70% of those measured at 0.2 eV or more had the right sign. The works were compared with those of 62 pairs, mostly from liquid drops on ceramics or glass and then raised by 28% (the median by which the solid metals' calculated surface energies exceed their liquids' measured surface tensions), and were 0.76 J/m² too high on average, most of all on nitrides, SiC and diamond, and their differences were worse than predicting none (1.04 against 0.54 J/m²). The dipole is unchecked. Where two metals' barriers were calculated to differ by 0.65 eV or more, the measured difference was typically a third of that, so a ranking of metals is the calculation's, and may not hold in real contacts. The 25 electron barriers that were calculated at 0.6 eV or less, with 1.5 eV or more for holes, were 0.5 eV too low on average. About a fifth of the library was added after this comparison: most of its magnets, ordered alloys and semimetals, every crystal of over 24 atoms, and those with Pr, Nd or a noble gas. Eleven electron barriers with those metals, seven of them Cr's, were then 0.77 eV off, or 0.43 without Cr on BN, which was 2.2 eV too low. Three more were stopped unfinished.", "properties": {"electron barrier": {"bar": "missed, with an error in a change of substrate of 0.63 eV, against a bar of 0.40 and 1.31 for predicting no change", "least_change_taken_as_resolved": "0.65 eV"}, "hole barrier": {"bar": "missed, with an error in a change of substrate of 0.80 eV, against a bar of 0.40 and 1.71 for predicting no change", "least_change_taken_as_resolved": "0.8 eV"}}, "failed": {"a barrier's change between two metals on one substrate": "an error of 0.44 eV, against a bar of 0.40 and 0.38 for predicting no change", "work of separation": "an error in a change of 1.04 J/m², against a bar of 0.45 and 0.54 for predicting no change"}}, "warnings": ["Nothing tests how far the two crystals would react in time, or whether this interface could be grown. Other faces, endings or oxygen contents can give very different values."], "caution": "Some of these results are doubtful; see the notes after them.", "substrate": {"formula": "GaP", "space_group": "F-43m", "lattice_lengths_A": [5.434, 5.434, 5.434], "face": "(110)", "cells_in_the_ending": 1, "outer_planes_before_relaxing": "GaP, GaP at 1.9 Å", "on_the_relaxed_bare_face": "each element's outermost atom lies at a depth of 0.0 Å for P and 0.6 Å for Ga", "hse06_gap_eV": 2.21, "r2scan_rvv10_gap_without_spin_orbit_coupling_eV": 1.79, "spin_orbit_coupling_included": true, "bare_ionisation_energy_eV": 5.75, "bare_electron_affinity_eV": 3.53}, "film": {"formula": "NbN", "space_group": "P-6m2", "lattice_lengths_A": [2.948, 2.948, 2.873], "face": "(10-10)", "cells_in_the_ending": 1, "outer_planes_before_relaxing": "N, Nb at 0.9 Å, N at 2.6 Å", "on_the_relaxed_bare_face": "each element's outermost atom lies at a depth of 0.0 Å for N and 0.6 Å for Nb", "note": "The lattice lengths are the unstrained crystal's, and the bare levels the strained film's.", "bare_work_function_eV": 5.46}, "fit": "12 cells of NbN(10-10) on 5 of GaP(110), with [1-21-1] along [1-11], in 104.4 Å² and 220 atoms; the film is strained by +3.5% and −0.7% in the plane and −0.7% along its normal", "values": {"electron_barrier_eV": 0.54, "hole_barrier_eV": 1.67, "work_of_separation_J_per_m2": 0.76, "shortest_distance_across_A": 1.76, "interface_dipole_eV": 1.39}, "standard_errors": {}, "definitions": {"electron_barrier_eV": "The substrate's conduction edge less the Fermi level.", "hole_barrier_eV": "The Fermi level less the substrate's valence edge.", "work_of_separation_J_per_m2": "The energy to part the interface into two relaxed slabs, with the film still strained.", "shortest_distance_across_A": "The shortest distance between an atom of the substrate and one of the film.", "interface_dipole_eV": "How far joining raises the film's levels against the substrate's, from where a common vacuum level puts them."}, "search": ["the learned potential PET-MAD, with D3's dispersion, relaxed 32 placings, and has a work of separation of 0.87 J/m² for this one", "GaP ends, before relaxing and in one cell of its face, in GaP, GaP at 1.9 Å", "NbN ends, before relaxing and in one cell of its face, in N, Nb at 0.9 Å, N at 2.6 Å"], "other_endings": [], "bonding": "shortest distance across 1.76 Å (N–P, the film's atom first); contacts within 1.17 times their covalent radii and 0.7 Å of both atoms' shortest: N–P 3.8 per nm² at 1.76–1.77 Å, N–Ga 3.8 per nm² at 1.96–2.00 Å, Nb–Ga 1.0 per nm² at 2.67 Å, Nb–P 1.0 per nm² at 2.68 Å", "structure": {"cell_A": [[-7.685, 5.434, 0.0], [-3.843, -10.869, 0.0], [0.0, 0.0, 43.2]], "symbols": "Ga P Ga P Ga P Ga P Ga P Ga P Ga P Ga P Ga P Ga P Ga P Ga P Ga P Ga P Ga P Ga P Ga P Ga P Ga P Ga P Ga P Ga P Ga P Ga P Ga P Ga P Ga P Ga P Ga P Ga P Ga P Ga P Ga P Ga P Ga P Ga P Ga P Ga P Ga P Ga P Ga P Ga P Ga P Ga P Ga P Ga P Ga P Ga P Ga P Ga P Nb N Nb N Nb N Nb N Nb N Nb N Nb N Nb N Nb N Nb N Nb N Nb N Nb N Nb N Nb N Nb N Nb N Nb N Nb N Nb N Nb N Nb N Nb N Nb N Nb N Nb N Nb N Nb N Nb N Nb N Nb N Nb N Nb N Nb N Nb N Nb N Nb N Nb N Nb N Nb N Nb N Nb N Nb N Nb N Nb N Nb N Nb N Nb N Nb N Nb N Nb N Nb N Nb N Nb N Nb N Nb N Nb N Nb N Nb N Nb N", "substrate_atoms": 100, "positions_from_the_learned_potential_A": [[-5.77, -3.1, 7.17], [-7.69, -4.23, 6.57], [-7.69, -5.43, 8.62], [-5.77, -1.36, 8.7], [-5.76, -2.73, 10.63], [-7.69, -4.1, 10.6], [-7.69, -5.43, 12.53], [-5.76, -1.36, 12.53], [-5.76, -2.72, 14.45], [-7.69, -4.08, 14.45], [-7.69, -5.43, 16.37], [-5.76, -1.36, 16.37], [-5.76, -2.72, 18.3], [-7.69, -4.08, 18.3], [-7.66, -5.41, 20.2], [-5.77, -1.36, 20.21], [-5.78, -2.62, 22.18], [-7.68, -3.93, 22.07], [-7.6, -5.21, 23.93], [-5.98, -1.18, 24.07], [-5.77, 2.34, 7.17], [-7.69, 1.2, 6.57], [-7.69, 0.0, 8.62], [-9.61, -6.79, 8.7], [-5.76, 2.7, 10.63], [-7.69, 1.34, 10.6], [-7.69, 0.0, 12.53], [-5.76, 4.08, 12.53], [-5.76, 2.72, 14.45], [-7.69, 1.36, 14.45], [-7.69, 0.0, 16.37], [-5.76, 4.08, 16.37], [-5.76, 2.72, 18.3], [-7.69, 1.36, 18.3], [-7.68, -0.04, 20.16], [-9.57, -6.73, 20.21], [-5.62, 2.7, 22.04], [-7.63, 1.52, 21.89], [-7.65, 0.51, 23.88], [-9.29, -6.79, 23.98], [-1.93, -3.1, 7.17], [-3.85, -4.23, 6.57], [-3.84, -5.43, 8.62], [-1.92, -1.36, 8.7], [-1.92, -2.73, 10.63], [-3.84, -4.1, 10.6], [-3.84, -5.43, 12.53], [-1.92, -1.36, 12.53], [-1.92, -2.72, 14.45], [-3.84, -4.08, 14.45], [-3.84, -5.43, 16.37], [-1.92, -1.36, 16.37], [-1.92, -2.72, 18.3], [-3.84, -4.08, 18.3], [-3.88, -5.46, 20.18], [-1.91, -1.33, 20.16], [-2.0, -2.83, 21.93], [-3.98, -4.07, 22.07], [-4.14, -5.49, 23.89], [-1.9, -1.62, 23.8], [-5.77, -8.53, 7.17], [-3.85, 1.2, 6.57], [-3.84, 0.0, 8.62], [-5.77, -6.79, 8.7], [-5.76, -8.17, 10.63], [-3.84, 1.34, 10.6], [-3.84, 0.0, 12.53], [-5.76, -6.79, 12.53], [-5.76, -8.15, 14.45], [-3.84, 1.36, 14.45], [-3.84, 0.0, 16.37], [-5.76, -6.79, 16.37], [-5.76, -8.15, 18.3], [-3.84, 1.36, 18.3], [-3.85, -0.04, 20.14], [-5.78, -6.84, 20.27], [-5.78, -8.36, 22.08], [-3.86, 1.22, 22.1], [-3.62, -0.16, 23.96], [-5.87, -7.08, 24.04], [-9.61, -3.1, 7.17], [-3.85, -9.67, 6.57], [-3.84, -10.87, 8.62], [-9.61, -1.36, 8.7], [-9.61, -2.73, 10.63], [-3.84, -9.53, 10.6], [0.0, 0.0, 12.53], [-9.61, -1.36, 12.53], [-9.61, -2.72, 14.45], [-3.84, -9.51, 14.45], [0.0, 0.0, 16.37], [-9.61, -1.36, 16.37], [-9.61, -2.72, 18.3], [-3.84, -9.51, 18.3], [-11.5, -5.39, 20.25], [-9.63, -1.36, 20.3], [-9.64, -2.64, 22.32], [-3.78, -9.55, 22.27], [-7.63, 5.02, 23.9], [-9.61, -0.86, 24.01], [-6.7, -6.14, 36.63], [-5.74, -7.95, 35.83], [-5.26, -6.59, 34.15], [-4.3, -8.4, 33.29], [-6.7, -6.14, 31.6], [-5.74, -7.95, 30.76], [-5.26, -6.59, 29.05], [-4.31, -8.41, 28.22], [-3.77, -7.08, 26.56], [-5.73, -7.84, 25.63], [-9.58, -5.23, 36.63], [-8.62, -7.05, 35.83], [-8.14, -5.69, 34.15], [-7.18, -7.5, 33.29], [-9.58, -5.24, 31.6], [-8.62, -7.05, 30.76], [-8.14, -5.69, 29.05], [-7.19, -7.49, 28.18], [-6.67, -6.12, 26.53], [-8.8, -7.07, 25.67], [-4.78, -9.76, 36.63], [-7.66, 4.73, 35.83], [-11.03, -4.78, 34.15], [-6.22, 4.28, 33.29], [-4.78, -9.76, 31.6], [-7.66, 4.73, 30.76], [-11.04, -4.78, 29.06], [-6.24, 4.28, 28.22], [-9.64, -5.19, 26.55], [-7.68, 4.82, 25.88], [-3.82, 2.01, 36.63], [-2.86, 0.2, 35.83], [-2.38, 1.56, 34.15], [-1.42, -0.25, 33.29], [-3.82, 2.01, 31.6], [-2.86, 0.2, 30.76], [-2.39, 1.57, 29.05], [-1.44, -0.24, 28.19], [-4.78, -9.72, 26.51], [-2.94, 0.29, 25.78], [-6.7, 2.92, 36.63], [-5.74, 1.1, 35.83], [-5.26, 2.46, 34.15], [-4.3, 0.65, 33.29], [-6.7, 2.92, 31.6], [-5.74, 1.1, 30.76], [-5.26, 2.47, 29.06], [-4.3, 0.67, 28.23], [-3.91, 2.02, 26.5], [-5.75, 1.14, 25.88], [-1.9, -1.61, 36.63], [-8.62, 2.01, 35.83], [-8.14, 3.37, 34.15], [-7.18, 1.56, 33.29], [-1.9, -1.61, 31.6], [-8.62, 2.01, 30.76], [-8.15, 3.38, 29.06], [-7.18, 1.56, 28.26], [-6.77, 2.89, 26.55], [-8.6, 1.96, 25.89], [-4.78, -0.7, 36.63], [-3.82, -2.52, 35.83], [-3.34, -1.16, 34.15], [-2.38, -2.97, 33.29], [-4.78, -0.71, 31.6], [-3.82, -2.52, 30.76], [-3.33, -1.16, 29.06], [-2.38, -2.97, 28.25], [-1.93, -1.63, 26.45], [-3.84, -2.56, 25.88], [-7.66, 0.2, 36.63], [-6.7, -1.61, 35.83], [-6.22, -0.25, 34.15], [-5.26, -2.06, 33.29], [-7.66, 0.2, 31.6], [-6.7, -1.61, 30.76], [-6.21, -0.26, 29.07], [-5.26, -2.08, 28.23], [-4.77, -0.7, 26.54], [-6.58, -1.64, 25.67], [-2.86, -4.33, 36.63], [-9.58, -0.71, 35.83], [-9.1, 0.65, 34.15], [-8.14, -1.16, 33.29], [-2.86, -4.33, 31.6], [-9.58, -0.71, 30.76], [-9.09, 0.64, 29.07], [-8.13, -1.19, 28.19], [-7.62, 0.22, 26.54], [-9.56, -0.8, 25.77], [-5.74, -3.42, 36.63], [-4.78, -5.24, 35.83], [-4.3, -3.88, 34.15], [-3.34, -5.69, 33.29], [-5.74, -3.42, 31.6], [-4.78, -5.24, 30.76], [-4.29, -3.88, 29.07], [-3.31, -5.7, 28.23], [-2.82, -4.29, 26.56], [-4.65, -5.21, 25.81], [-8.62, -2.52, 36.63], [-7.66, -4.33, 35.83], [-7.18, -2.97, 34.15], [-6.22, -4.78, 33.29], [-8.62, -2.52, 31.6], [-7.66, -4.33, 30.76], [-7.17, -2.98, 29.05], [-6.21, -4.79, 28.2], [-5.65, -3.44, 26.51], [-7.63, -4.38, 25.71], [-3.82, -7.04, 36.63], [-10.54, -3.42, 35.83], [-10.07, -2.07, 34.15], [-9.11, -3.88, 33.29], [-3.82, -7.05, 31.6], [-10.54, -3.42, 30.76], [-10.05, -2.07, 29.06], [-9.09, -3.88, 28.22], [-8.62, -2.59, 26.49], [-10.54, -3.42, 25.84]], "relaxed_positions_A": [[-5.77, -3.1, 7.17], [-7.69, -4.23, 6.57], [-7.69, -5.43, 8.62], [-5.77, -1.36, 8.7], [-5.76, -2.73, 10.63], [-7.69, -4.1, 10.6], [-7.69, -5.43, 12.53], [-5.76, -1.36, 12.53], [-5.76, -2.72, 14.45], [-7.69, -4.08, 14.45], [-7.69, -5.43, 16.37], [-5.76, -1.36, 16.37], [-5.76, -2.72, 18.3], [-7.69, -4.08, 18.3], [-7.66, -5.41, 20.22], [-5.76, -1.37, 20.22], [-5.74, -2.64, 22.2], [-7.67, -3.93, 22.07], [-7.59, -5.2, 23.96], [-5.96, -1.21, 24.07], [-5.77, 2.34, 7.17], [-7.69, 1.2, 6.57], [-7.69, 0.0, 8.62], [-9.61, -6.79, 8.7], [-5.76, 2.7, 10.63], [-7.69, 1.34, 10.6], [-7.69, 0.0, 12.53], [-5.76, 4.08, 12.53], [-5.76, 2.72, 14.45], [-7.69, 1.36, 14.45], [-7.69, 0.0, 16.37], [-5.76, 4.08, 16.37], [-5.76, 2.72, 18.3], [-7.69, 1.36, 18.3], [-7.68, -0.04, 20.16], [-9.57, -6.75, 20.22], [-5.64, 2.7, 22.08], [-7.62, 1.5, 21.89], [-7.63, 0.44, 23.87], [-9.3, -6.77, 24.02], [-1.93, -3.1, 7.17], [-3.85, -4.23, 6.57], [-3.84, -5.43, 8.62], [-1.92, -1.36, 8.7], [-1.92, -2.73, 10.63], [-3.84, -4.1, 10.6], [-3.84, -5.43, 12.53], [-1.92, -1.36, 12.53], [-1.92, -2.72, 14.45], [-3.84, -4.08, 14.45], [-3.84, -5.43, 16.37], [-1.92, -1.36, 16.37], [-1.92, -2.72, 18.3], [-3.84, -4.08, 18.3], [-3.88, -5.49, 20.18], [-1.92, -1.34, 20.16], [-1.98, -2.85, 21.94], [-3.95, -4.1, 22.06], [-4.17, -5.5, 23.9], [-1.89, -1.62, 23.81], [-5.77, -8.53, 7.17], [-3.85, 1.2, 6.57], [-3.84, 0.0, 8.62], [-5.77, -6.79, 8.7], [-5.76, -8.17, 10.63], [-3.84, 1.34, 10.6], [-3.84, 0.0, 12.53], [-5.76, -6.79, 12.53], [-5.76, -8.15, 14.45], [-3.84, 1.36, 14.45], [-3.84, 0.0, 16.37], [-5.76, -6.79, 16.37], [-5.76, -8.15, 18.3], [-3.84, 1.36, 18.3], [-3.85, -0.05, 20.16], [-5.78, -6.85, 20.27], [-5.79, -8.37, 22.11], [-3.87, 1.22, 22.11], [-3.63, -0.17, 23.97], [-5.9, -7.07, 24.06], [-9.61, -3.1, 7.17], [-3.85, -9.67, 6.57], [-3.84, -10.87, 8.62], [-9.61, -1.36, 8.7], [-9.61, -2.73, 10.63], [-3.84, -9.53, 10.6], [0.0, 0.0, 12.53], [-9.61, -1.36, 12.53], [-9.61, -2.72, 14.45], [-3.84, -9.51, 14.45], [0.0, 0.0, 16.37], [-9.61, -1.36, 16.37], [-9.61, -2.72, 18.3], [-3.84, -9.51, 18.3], [-11.5, -5.4, 20.27], [-9.62, -1.37, 20.29], [-9.63, -2.62, 22.36], [-3.77, -9.56, 22.28], [-7.64, 5.01, 23.93], [-9.64, -0.82, 24.04], [-6.7, -6.12, 36.63], [-5.75, -7.93, 35.83], [-5.27, -6.57, 34.15], [-4.31, -8.38, 33.3], [-6.71, -6.12, 31.6], [-5.74, -7.93, 30.76], [-5.26, -6.57, 29.07], [-4.33, -8.38, 28.22], [-3.79, -7.05, 26.56], [-5.73, -7.82, 25.63], [-9.59, -5.21, 36.63], [-8.63, -7.03, 35.83], [-8.15, -5.67, 34.15], [-7.19, -7.48, 33.3], [-9.59, -5.22, 31.6], [-8.62, -7.03, 30.76], [-8.14, -5.67, 29.06], [-7.2, -7.47, 28.18], [-6.69, -6.1, 26.56], [-8.8, -7.07, 25.69], [-4.78, -9.74, 36.63], [-7.67, 4.75, 35.83], [-11.03, -4.76, 34.15], [-6.23, 4.3, 33.3], [-4.79, -9.74, 31.6], [-7.66, 4.75, 30.76], [-11.04, -4.76, 29.07], [-6.24, 4.3, 28.22], [-9.63, -5.18, 26.56], [-7.69, 4.85, 25.91], [-3.82, 2.03, 36.63], [-2.86, 0.22, 35.83], [-2.39, 1.58, 34.15], [-1.43, -0.23, 33.3], [-3.83, 2.03, 31.6], [-2.86, 0.22, 30.76], [-2.39, 1.58, 29.06], [-1.44, -0.22, 28.21], [-4.79, -9.71, 26.53], [-2.96, 0.3, 25.8], [-6.7, 2.94, 36.63], [-5.75, 1.12, 35.83], [-5.27, 2.48, 34.15], [-4.31, 0.67, 33.3], [-6.71, 2.94, 31.6], [-5.74, 1.12, 30.76], [-5.27, 2.49, 29.08], [-4.31, 0.68, 28.25], [-3.93, 2.03, 26.52], [-5.73, 1.18, 25.93], [-1.9, -1.59, 36.63], [-8.63, 2.03, 35.83], [-8.15, 3.39, 34.15], [-7.19, 1.58, 33.3], [-1.9, -1.59, 31.6], [-8.62, 2.03, 30.76], [-8.16, 3.4, 29.08], [-7.18, 1.59, 28.27], [-6.78, 2.91, 26.57], [-8.64, 2.0, 25.99], [-4.78, -0.68, 36.63], [-3.82, -2.5, 35.83], [-3.35, -1.14, 34.15], [-2.39, -2.95, 33.3], [-4.79, -0.69, 31.6], [-3.82, -2.5, 30.76], [-3.34, -1.14, 29.08], [-2.38, -2.95, 28.28], [-1.93, -1.62, 26.49], [-3.82, -2.55, 25.97], [-7.67, 0.22, 36.63], [-6.71, -1.59, 35.83], [-6.23, -0.23, 34.15], [-5.27, -2.04, 33.3], [-7.67, 0.22, 31.6], [-6.7, -1.59, 30.76], [-6.22, -0.24, 29.08], [-5.27, -2.05, 28.24], [-4.77, -0.68, 26.58], [-6.57, -1.63, 25.67], [-2.86, -4.31, 36.63], [-9.59, -0.69, 35.83], [-9.11, 0.67, 34.15], [-8.15, -1.14, 33.3], [-2.86, -4.31, 31.6], [-9.59, -0.69, 30.76], [-9.1, 0.66, 29.09], [-8.13, -1.17, 28.18], [-7.62, 0.24, 26.53], [-9.57, -0.8, 25.79], [-5.74, -3.4, 36.63], [-4.78, -5.22, 35.83], [-4.31, -3.86, 34.15], [-3.35, -5.67, 33.3], [-5.75, -3.4, 31.6], [-4.78, -5.22, 30.76], [-4.3, -3.86, 29.08], [-3.32, -5.68, 28.23], [-2.81, -4.28, 26.58], [-4.65, -5.17, 25.81], [-8.63, -2.49, 36.63], [-7.67, -4.31, 35.83], [-7.19, -2.95, 34.15], [-6.23, -4.76, 33.3], [-8.63, -2.5, 31.6], [-7.66, -4.31, 30.76], [-7.18, -2.96, 29.06], [-6.21, -4.77, 28.21], [-5.64, -3.42, 26.52], [-7.65, -4.37, 25.73], [-3.82, -7.02, 36.63], [-10.55, -3.4, 35.83], [-10.07, -2.04, 34.15], [-9.11, -3.86, 33.3], [-3.83, -7.03, 31.6], [-10.55, -3.4, 30.76], [-10.06, -2.05, 29.07], [-9.09, -3.86, 28.22], [-8.62, -2.58, 26.5], [-10.55, -3.41, 25.9]], "largest_force_eV_per_A": 0.039}, "notes_on_the_results": {"known_limit": "Against measurements of liquid metals on crystals with a gap, this method's works of separation did worse than predicting no change. They are those of ideal, clean faces, and can be many times the measured ones, above all on diamond, SiC and nitrides. Our DFT code often warns that a k-mesh, which is shifted off Γ, lacks the crystal's symmetry. For 107 bulk crystals with that warning, the HSE06 gaps were within 0.1 eV of VASP's. Its effect on the slabs is untested. "}, "run_times": ["structure search with the learned potential PET-MAD and D3 (220 atoms): 516 s on 16 vCPUs (AMD EPYC).", "r²SCAN+rVV10 potentials and edges of a bulk crystal in our DFT code (2 atoms): 3 s on 16 vCPUs (AMD EPYC).", "HSE06 band edges of a bulk crystal in our DFT code (2 atoms): 8 s on 16 vCPUs (Intel Xeon).", "r²SCAN+rVV10 relaxation of a slab in our DFT code, 3 runs (100 to 220 atoms): 69 to 437 s each on 16 vCPUs (AMD EPYC, Intel Xeon).", "r²SCAN+rVV10 single point of a slab in our DFT code (220 atoms): 287 s on 60 vCPUs (AMD EPYC).", "r²SCAN+rVV10 single point of a slab in our DFT code, 2 runs (100 to 120 atoms): 40 to 114 s each on 16 vCPUs (AMD EPYC)."]}